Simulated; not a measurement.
{"formula": "GdVOSe2", "space_group": "C2/m", "property": "plasma frequency and Fermi velocity", "method": {"name": "r²SCAN", "program": "The DFT code and BoltzTraP2 26.3.1", "known_error": "In our tests on 28 metals, its plasma frequencies missed the measured ones by 13% in the median and were mostly too high, most of all in the magnets Fe and FeSn, at 1.7 and 2.6 times the measured."}, "notes": ["BoltzTraP2 interpolated the bands from 1113 irreducible k-points. The sums over the Fermi surface are at 300 K, without spin–orbit coupling. The plasma frequency is Drude's, unscreened. All electrons are taken to have one mean free path λ, which isn't calculated. Correlations that make electrons heavier are left out.", "These are the figures of the magnetic order that is given, and can change much with that order.", "The remaining notes are on the crystal's structure and ground state.", "r²SCAN can give a metal moments that are too large, or that the real one lacks, and can choose the wrong order."], "caution": "Some of these results are doubtful; see the notes after them.", "structure": {"cell": {"a": 11.608, "b": 3.747, "c": 8.38, "beta": 91.98}, "sites": [["Gd", "4i", 0.2277, 0, 0.3113], ["V", "2a", 0, 0, 0], ["V", "2d", 0, 0.5, 0.5], ["O", "4i", 0.3346, 0, 0.5576], ["Se", "4i", 0.0537, 0, 0.703], ["Se", "4i", 0.3547, 0, 0.9554]], "relaxed_in": "r²SCAN", "starting_structure": "a guess, made by putting other elements into another crystal's structure, and relaxing or resizing it with learned potentials"}, "values": {"plasma_frequency_eV": 0.33, "rms_fermi_velocity_1e5_m_per_s": 1.62, "resistivity_times_mean_free_path_1e-16_ohm_m2": 944, "lowest_plasma_frequency_eV": 0.05, "highest_plasma_frequency_eV": 0.46, "resistivity_times_mean_free_path_along_best_axis_1e-16_ohm_m2": 534, "resistivity_times_mean_free_path_along_worst_axis_1e-16_ohm_m2": null}, "ground_state": {"method": "r²SCAN", "program": "dft", "energy_above_hull_meV_per_atom": 38, "magnetic_order": "antiferromagnetic"}, "notes_on_the_results": {"notes": ["The plasma frequency is 0.46 eV along a, 0.34 along b and 0.05 normal to the ab plane, with a root mean square of 0.33. On their own k-mesh, these sums have 0.029 states per eV and atom at the Fermi level.", "The resistivity times λ is 534 × 10⁻¹⁶ Ω m² along a, 808 along b and 14000 normal to the ab plane, with a harmonic mean of 944. A product of over 999 isn't given as a value, since it is only rough, and the k-mesh's noise can make it far too low.", "A plasma frequency under 0.2 eV may be mostly the k-mesh's noise.", "In this method it has few carriers, whose number rests on a slight overlap of the bands, so these figures are only rough.", "The remaining notes are on the crystal's structure and ground state.", "The ground state's bands, in r²SCAN, touch or overlap only slightly, and that functional can close a real gap."]}, "run_times": {"this_property": ["r²SCAN single point with band energies, 8 runs (20 atoms, 270 k-points, spin-polarised): from 43 s (bands at 63 k-points) to 4.8 min (bands at 557 k-points) on 16 vCPUs, summing to 24 min.", "BoltzTraP2, band interpolation and Boltzmann transport, 4 runs (20 atoms, 8 bands): from 3 s (168 irreducible k-points) to 9 s (1,113 irreducible k-points) on 4 vCPUs (AMD EPYC), summing to 21 s.", "Together these used 6.5 vCPU-hours."]}}